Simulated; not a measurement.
{"property": "ideal tensile strength", "host": "LiTaO3", "host_structure": "LiNbO3-type", "load": "tension along [1 0 -1 -1]", "series": ["Ideal strengths of LiNbO3-type LiTaO3", "The ideal strength of LiNbO3-type crystals in tension along [1 0 -1 -1]"], "definition": "The crystal is stretched along [1 0 -1 -1], which is z, with its atoms and the other five stresses relaxed. The x axis is along [-1 2 -1 0]. The ideal strength is the first peak of the true stress against the engineering strain, along a path that keeps the cell's periodicity and the symmetry that the load leaves. It is an upper bound for a crystal with no defects, and real ones usually fail far below it.", "method": "r²SCAN, PBEsol and RPBE each relaxed the crystal and followed its own path, in VASP 6.6.1 (a patched build), in a cell of 10 atoms with 200 k-points and Gaussian smearing of 0.07 eV. All values are from plane waves to 600 eV and the PAW datasets Li_sv_GW, Ta_sv_GW and O_GW_new. Stresses were corrected for the basis's Pulay stress. An optimiser of ours relaxed whatever the load's symmetry leaves free, until what was left should change the stress by about 1% or 0.02 GPa, though a point, even the peak, can be some 6% high where the crystal is about to give way. The highest point was then nudged, within that symmetry, and relaxed again more tightly. A fall of under 2% or 0.03 GPa isn't counted as a peak. The peak is the highest calculated point, so its strain can be off by half a step, and its stress can be about 2% low. HSE06 is a single point at r²SCAN's peak, on 27 k-points. Its stress is the slope of its energy along that path, with r²SCAN's change to the finer mesh added, so it only estimates its own peak. The runs had no spin. r²SCAN's path was tested near its highest stress, and further back if it was unstable there. The test took the phonons by finite displacements (Phonopy), at the 2 wavevectors of a supercell of 20 atoms with 32 k-points, and long waves in every direction from the elastic constants under that stress. It misses instabilities at other wavevectors, and any that has healed by that strain. Wavevectors are in the conventional cell's reciprocal vectors. Gaps are those on the k-mesh. There is no spin–orbit coupling, zero-point motion or temperature.", "known_errors": "On the cases calculated so far, the main method missed its check against published measurements, most of them taken from abstracts or at second hand: the limit in tension should be at least the strength of the best whiskers, nanowires and sheets, and was 2.4 times that at the median of 31 axes. But it was over 10% below in 5, mostly fcc metals along [1 1 0], whose measurements are themselves doubtful. Over all, the order was right in 84% of the pairs whose measurements differ by over 30%. In a sample of cases, a finer k-mesh with less smearing moved most peaks by under 1%, but several metals' by up to 7%. Where a curve pauses, the mesh can also decide whether that pause counts as the first peak, and so change the value severalfold. Single points in a second code, our DFT code, on the same structures gave most peak stresses within 2%, and all over 1 GPa within 6%. Where PBEsol's peak was estimated in the same way as HSE06's, as a test, it missed that functional's own by 1% at the median, but by over 10% in a few cases.", "peak_stress_GPa": {"r2SCAN": 10.6, "PBEsol": 10.2, "RPBE": 5.3, "HSE06": 9.43}, "agreement": "The methods span 5.3 GPa, or 60% of their mean size.", "strain_at_the_peak_percent": {"r2SCAN": 8.8, "PBEsol": 8.5, "RPBE": 6.2}, "how_the_path_ends": {"r2SCAN, PBEsol and RPBE": "The stress passes through a smooth peak."}, "earlier_instability": "In r²SCAN no tested phonon or long wave is clearly unstable at a strain of 7.5%, where the stress is 99% of its highest.", "peak_stress_over_modulus_under_this_load_r2SCAN": 0.042, "unstrained_crystal": {"space_group": "R3c (161)", "conventional_cell_to_which_the_indices_refer": {"r2SCAN": {"a_ang": 5.136, "c_ang": 13.798, "gamma": 120.0}, "PBEsol": {"a_ang": 5.143, "c_ang": 13.776, "gamma": 120.0}, "RPBE": {"a_ang": 5.247, "c_ang": 14.043, "gamma": 120.0}}, "modulus_under_this_load_from_the_elastic_constants_r2SCAN_GPa": 254, "the_same_from_a_parabola_through_the_path's_first_three_points_r2SCAN_GPa": 255, "structure_r2SCAN": {"cell_ang": [[0.0, 4.984, -2.259], [2.568, 1.246, -4.669], [-2.568, 1.246, -4.669]], "atoms_ang": ["Li 0.000 2.089 -3.240", "Li 0.000 5.827 -9.038", "Ta 0.000 -0.031 0.048", "Ta 0.000 3.707 -5.750", "O -0.922 1.909 -5.313", "O -0.642 4.187 -3.844", "O 1.565 2.844 -4.710", "O 0.642 2.941 -7.384", "O 1.003 5.336 -5.839", "O -1.646 4.401 -6.442"]}}, "path_r2SCAN": {"columns": ["strain_percent", "stress_GPa", "energy_meV_per_atom", "volume_change_percent", "strain_along_x_percent", "strain_along_y_percent", "the_Ta–O_bond_that_stretches_most_ang", "gap_eV"], "rows": ["0.0 | -0.01 | 0.0 | 0.0 | 0.0 | 0.0 | 2.068 | 4.34", "1.0 | 2.4 | 0.7 | 0.5 | -0.2 | -0.3 | 2.096 | 4.29", "2.5 | 5.44 | 4.6 | 1.3 | -0.5 | -0.6 | 2.148 | 4.24", "5.0 | 8.88 | 16.2 | 2.7 | -1.0 | -1.1 | 2.249 | 4.21", "6.2 | 9.9 | 23.7 | 3.5 | -1.2 | -1.3 | 2.304 | 4.2", "7.5 | 10.5 | 31.7 | 4.3 | -1.4 | -1.5 | 2.36 | 4.2", "8.8 | 10.6 | 40.1 | 5.2 | -1.6 | -1.7 | 2.417 | 4.2", "10.0 | 10.5 | 48.4 | 6.1 | -1.7 | -1.9 | 2.475 | 4.2", "12.5 | 9.21 | 63.9 | 8.4 | -1.6 | -2.1 | 2.587 | 4.17"]}, "tests_of_stability_r2SCAN": {"columns": ["strain_percent", "lowest_phonon", "stiffness_of_the_softest_long_wave_GPa"], "rows": ["7.5 | 2.46 THz at q = (0.5, 0, -1) | 18.7"]}, "path_PBEsol_strain_percent_and_stress_GPa": "0.0 0.01; 1.0 2.3; 2.5 5.2; 5.0 8.52; 6.2 9.57; 7.5 10.1; 8.5 10.2; 10.0 9.97; 12.5 8.81", "path_RPBE_strain_percent_and_stress_GPa": "0.0 -0.03; 1.0 1.62; 2.5 3.4; 5.0 5.1; 6.2 5.3; 7.5 5.16", "at_the_highest_stress_r2SCAN": {"space_group": "Cc (9)", "stresses_xx_yy_zz_yz_xz_xy_GPa_tension_positive": [0.0, 0.0, 10.6, 0.0, 0.0, 0.0], "bonds_in_the_cell_with_their_lengths_unstrained_and_here_ang": ["2 Ta–O: 2.07 to 2.42", "2 Li–O: 2.03 to 2.29", "2 Li–O: 2.03 to 2.06", "2 Ta–O: 1.92 to 1.94", "2 Ta–O: 1.92 to 1.93", "2 Li–O: 2.28 to 2.29", "2 Li–O: 2.28 to 2.26", "2 more sets", "2 Ta–O: 2.07 to 2.02", "2 Li–O: 2.28 to 2.19", "2 Ta–O: 1.92 to 1.84"], "structure": {"cell_ang": [[0.0, 4.9, -2.325], [2.528, 1.225, -5.045], [-2.528, 1.225, -5.045]], "atoms_ang": ["Li -0.027 2.068 -3.559", "Li 0.027 5.743 -9.766", "Ta -0.057 -0.110 -0.030", "Ta 0.057 3.565 -6.237", "O -0.909 1.900 -5.635", "O -0.611 4.136 -3.985", "O 1.542 2.817 -5.053", "O 0.611 2.911 -7.868", "O 0.986 5.267 -6.215", "O -1.618 4.350 -6.797"]}}, "gaps_there_on_HSE06's_mesh_eV": {"HSE06": 5.24, "r2SCAN": 4.2}, "run_times": ["r²SCAN relaxation of the crystal, in VASP (10 atoms): 512 s on 32 vCPUs (AMD EPYC).", "r²SCAN relaxations along the path, in VASP, 3 runs (10 atoms): 422 to 1,288 s each on 32 vCPUs (AMD EPYC).", "HSE06 single point at the peak, in VASP (10 atoms): 534 s on 32 vCPUs (AMD EPYC).", "r²SCAN single point at the peak, in VASP (10 atoms): 33 s on 32 vCPUs (AMD EPYC).", "r²SCAN phonons and stiffness of the unstrained crystal, in VASP (20 atoms): 1,441 s on 32 vCPUs (AMD EPYC).", "r²SCAN phonons and stiffness of the strained crystal, in VASP (20 atoms): 2,626 s on 32 vCPUs (AMD EPYC).", "PBEsol relaxation of the crystal, in VASP (10 atoms): 180 s on 32 vCPUs (AMD EPYC).", "PBEsol relaxations along the path, in VASP, 2 runs (10 atoms): 178 to 1,221 s each on 32 vCPUs (AMD EPYC, Intel Xeon).", "RPBE relaxation of the crystal, in VASP (10 atoms): 203 s on 32 vCPUs (AMD EPYC).", "RPBE relaxations along the path, in VASP (10 atoms): 1,214 s on 32 vCPUs (AMD EPYC)."]}